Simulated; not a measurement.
{"property": "how strain changes a point defect's energies", "host": "zinc-blende InP", "formula": "InP", "defect": "a vacancy of P", "symbol": "v_P", "method": "Plane-wave PAW DFT, in a supercell of 256 sites with one k-point away from Γ, Gaussian smearing of 0.01 eV and no symmetry, at 0 K and without vibrations, dispersion or spin–orbit coupling. Each charge starts from its own lowest site, structure and spin, which a search of many sites, rebonded shapes and random moves had found in r²SCAN and HSE06, without strain and with an older build. Other low shapes or spins were tried again here, and any that came lower was taken. HSE06 relaxed the atoms to 0.005 eV/Å without strain, and to 0.01 at each strain of the series. DD-r²SCAN and r²SCAN each moved the atoms again, without strain. Each method has its own lattice and elastic constants, and its cutoff's middle is 390 eV in HSE06, 450 eV in DD-r²SCAN and 450 eV in r²SCAN. DD-r²SCAN is a dielectric-dependent global hybrid on r²SCAN, whose 10.3% of exact exchange is the inverse of r²SCAN's optical permittivity. Each relaxed cell was searched for lower electronic states. A strained one starts from the unstrained structure and magnetic order, so another form may come lower under strain. Dipoles come from the stress less the perfect supercell's, averaged over the defect's own symmetry. Charged formation energies have Kumagai and Oba's correction, with r²SCAN's static permittivity and its slope in the strain. Their dipoles take the band edge's own slope, in place of the program's estimated offset.", "known_error": "Against measurements, and as a share of their mean size, HSE06 missed the volumes of 12 dopants in Si, Ge, GaAs and diamond by 20% on average, the pressure shifts of 16 levels in Si, Ge, GaAs and InP by 19%, and the traceless dipoles of 6 defects in Si and diamond by 26%, with every clear sign right. Most of those levels' shifts are largely the band's own. No other host was checked, and so no oxide or nitride.", "definitions": "Strain and stress are positive in tension. The conventional cell's a lies along x and its b in the plane of x and y, and tensors are listed as xx, yy, zz, yz, xz and xy. The elastic dipole is minus the formation energy's slope in the strain, with the atoms' chemical potentials fixed. The relaxation volume is that energy's slope in the pressure, where 1 Å³ is 6.24 meV/GPa. It's the crystal's change of volume at a fixed number of sites. An atom's listed neighbours are only its nearest, and may leave out bonds that are over about a tenth longer. So these volumes and the series leave out the new site that a vacancy's atom may take elsewhere, which its formation volume and enthalpy would include. A charged defect's values depend on where its electrons go, and have the Fermi level tied to the valence band's top unless they name the conduction band. Where a strain splits either edge, dipoles and slopes take its mean, while the series takes the highest valence state and the lowest conduction one. Under biaxial strain the crystal is a film on the named plane with a free face, and under uniaxial stress a bar along the named direction with free sides, both by linear elasticity. Slopes are for the printed orientation under each equivalent plane or direction. The series takes at each sign the one that lowers the energy most, as if the defect could turn. Each charge is oriented and turned by itself, so the difference of two charges' printed slopes needn't be a level's.", "notes": [], "host_crystal": {"space_group": "F-43m", "a_b_c_Å": {"HSE06": [5.902, 5.902, 5.902], "DD-r²SCAN": [5.892, 5.892, 5.892], "r²SCAN": [5.907, 5.907, 5.907]}, "volume_per_atom_Å3": {"HSE06": 25.7, "DD-r²SCAN": 25.57, "r²SCAN": 25.76}, "bulk_modulus_GPa": {"HSE06": 69, "DD-r²SCAN": 71, "r²SCAN": 68}, "elastic_constants_in_HSE06_GPa": {"C11": 100, "C12": 54, "C44": 47}, "band_gap_eV": {"HSE06": 1.36, "DD-r²SCAN": 1.53, "r²SCAN": 1.03}, "gap_under_pressure_meV_per_GPa": {"HSE06": 88.5, "DD-r²SCAN": 87.7, "r²SCAN": 85.5}, "dipole_to_add_per_unit_charge_for_the_conduction_band_in_HSE06_eV": [6.1, 6.1, 6.1, 0.0, 0.0, 0.0]}, "states": [{"charge": 3, "net_spin_μB": 0, "structure_in_HSE06": {"point_group_within_0.04_Å": "-43m", "in_words": "A site of P, which in the perfect crystal has 4 neighbours at a mean 2.56 Å, is empty, with 4 In at 3.15 Å from its middle. The host's other largest moves are In by 0.60 Å, In by 0.60 Å, In by 0.60 Å and In by 0.60 Å.", "nearest_atoms_Å": ["In 1.82 -1.82 -1.82", "In -1.82 1.82 -1.82", "In -1.82 -1.82 1.82", "In 1.82 1.82 1.82"]}, "elastic_dipole_eV": {"HSE06": [12.6, 12.6, 12.6, 0.0, 0.0, 0.0], "DD-r²SCAN": [12.5, 12.5, 12.5, 0.0, 0.0, 0.0], "r²SCAN": [12.2, 12.2, 12.2, 0.0, 0.0, 0.0]}, "relaxation_volume_Å3": {"HSE06": 29.1, "DD-r²SCAN": 28.1, "r²SCAN": 28.7}, "relaxation_volume_with_the_Fermi_level_at_the_conduction_band_Å3": {"HSE06": 71.7, "DD-r²SCAN": 70.2, "r²SCAN": 69.7}, "slopes_of_the_formation_energy": {"meV_per_%_of_biaxial_strain": {"(0 0 1), (0 1 0), (1 0 0)": {"HSE06": -117, "DD-r²SCAN": -113, "r²SCAN": -111}}, "meV_per_%_of_strain_under_uniaxial_stress": {"[1 1 0], [1 -1 0], [1 0 -1], [0 1 1], [0 1 -1], [1 0 1]": {"HSE06": -58, "DD-r²SCAN": -56, "r²SCAN": -55}}}}, {"charge": 1, "net_spin_μB": 0, "structure_in_HSE06": {"point_group_within_0.04_Å": "mm2", "in_words": "A site of P, which in the perfect crystal has 4 neighbours at a mean 2.56 Å, is empty, with 2 In at 2.18 Å and 2 In at 2.90 Å from its middle. The host's other largest moves are In by 0.41 Å, In by 0.41 Å, In by 0.35 Å and In by 0.34 Å.", "nearest_atoms_Å": ["In -1.19 1.39 -1.19", "In 1.19 1.39 1.19", "In -1.68 -1.66 1.68", "In 1.68 -1.65 -1.68"]}, "elastic_dipole_eV": {"HSE06": [-4.0, -1.7, -4.0, 0.0, -3.8, 0.0], "DD-r²SCAN": [-4.4, -2.2, -4.4, 0.0, -3.8, 0.0], "r²SCAN": [-4.3, -2.3, -4.3, 0.0, -3.5, 0.0]}, "relaxation_volume_Å3": {"HSE06": -7.4, "DD-r²SCAN": -8.3, "r²SCAN": -8.5}, "relaxation_volume_with_the_Fermi_level_at_the_conduction_band_Å3": {"HSE06": 6.8, "DD-r²SCAN": 5.8, "r²SCAN": 5.2}, "slopes_of_the_formation_energy": {"meV_per_%_of_biaxial_strain": {"(0 0 1), (1 0 0)": {"HSE06": 14, "DD-r²SCAN": 18, "r²SCAN": 19}, "(0 1 0)": {"HSE06": 61, "DD-r²SCAN": 65, "r²SCAN": 60}}, "meV_per_%_of_strain_under_uniaxial_stress": {"[1 1 0], [1 -1 0], [0 1 1], [0 1 -1]": {"HSE06": 7, "DD-r²SCAN": 9, "r²SCAN": 10}, "[1 0 -1]": {"HSE06": -9, "DD-r²SCAN": -6, "r²SCAN": -5}, "[1 0 1]": {"HSE06": 68, "DD-r²SCAN": 70, "r²SCAN": 65}}}}, {"charge": -1, "net_spin_μB": 0, "structure_in_HSE06": {"point_group_within_0.04_Å": "-42m", "in_words": "A site of P, which in the perfect crystal has 4 neighbours at a mean 2.56 Å, is empty, with 4 In at 2.21 to 2.22 Å from its middle. The host's other largest moves are In by 0.56 Å, In by 0.56 Å, In by 0.56 Å and In by 0.56 Å.", "nearest_atoms_Å": ["In -1.09 1.59 -1.09", "In -1.09 -1.59 1.09", "In 1.09 -1.59 -1.09", "In 1.09 1.59 1.09"]}, "elastic_dipole_eV": {"HSE06": [-14.5, -2.9, -14.5, 0.0, 0.0, 0.0], "DD-r²SCAN": [-15.0, -3.2, -15.0, 0.0, 0.0, 0.0], "r²SCAN": [-14.4, -3.3, -14.4, 0.0, 0.0, 0.0]}, "relaxation_volume_Å3": {"HSE06": -24.5, "DD-r²SCAN": -24.9, "r²SCAN": -25.1}, "relaxation_volume_with_the_Fermi_level_at_the_conduction_band_Å3": {"HSE06": -38.7, "DD-r²SCAN": -38.9, "r²SCAN": -38.8}, "slopes_of_the_formation_energy": {"meV_per_%_of_biaxial_strain": {"(0 0 1), (1 0 0)": {"HSE06": 19, "DD-r²SCAN": 18, "r²SCAN": 20}, "(0 1 0)": {"HSE06": 259, "DD-r²SCAN": 264, "r²SCAN": 252}}, "meV_per_%_of_strain_under_uniaxial_stress": {"[1 1 0], [1 -1 0], [0 1 1], [0 1 -1]": {"HSE06": 9, "DD-r²SCAN": 9, "r²SCAN": 10}, "[1 0 -1], [1 0 1]": {"HSE06": 128, "DD-r²SCAN": 131, "r²SCAN": 125}}}}], "levels": [{"transition": "(+3/+1)", "notes": ["In r²SCAN it lies outside the gap."], "above_the_valence_band_eV": {"HSE06": 0.26, "DD-r²SCAN": 0.19, "r²SCAN": -0.05}, "growth_of_its_distance_from_the_valence_band_meV_per_GPa": {"HSE06": -114, "DD-r²SCAN": -113, "r²SCAN": -116}, "growth_of_its_distance_from_the_conduction_band_meV_per_GPa": {"HSE06": 203, "DD-r²SCAN": 201, "r²SCAN": 202}}, {"transition": "(+1/-1)", "above_the_valence_band_eV": {"HSE06": 1.06, "DD-r²SCAN": 1.03, "r²SCAN": 0.77}, "growth_of_its_distance_from_the_valence_band_meV_per_GPa": {"HSE06": -53, "DD-r²SCAN": -52, "r²SCAN": -52}, "growth_of_its_distance_from_the_conduction_band_meV_per_GPa": {"HSE06": 142, "DD-r²SCAN": 139, "r²SCAN": 137}}], "agreement_of_the_methods": "Each of the defect's volumes and slopes has 3 methods. Of the 21 that aren't close to zero, they agree on every sign, and their range is a median 5% of the largest size. They agree on the order of the charges' volumes.", "series_in_HSE06": {"hydrostatic_pressure": {"volume_change_%": [-1.5, 0.0, 1.5], "pressure_GPa": [1.08, 0.0, -1.0], "band_gap_eV": [1.456, 1.364, 1.272], "charge_+3": {"change_in_formation_energy_meV": [186, 0, -187], "the_same_at_the_conduction_band_meV": [461, 0, -464], "mean_distance_from_an_empty_site_of_P_to_its_neighbours_Å": [3.117, 3.153, 3.184]}, "charge_+1": {"change_in_formation_energy_meV": [-59, 0, 39], "the_same_at_the_conduction_band_meV": [33, 0, -53], "mean_distance_from_an_empty_site_of_P_to_its_neighbours_Å": [2.488, 2.541, 2.583]}, "charge_-1": {"change_in_formation_energy_meV": [-170, 0, 149], "mean_distance_from_an_empty_site_of_P_to_its_neighbours_Å": [2.19, 2.215, 2.243]}, "(+3/+1)_above_the_valence_band_eV": [0.138, 0.261, 0.374], "(+1/-1)_above_the_valence_band_eV": [1.005, 1.061, 1.116]}, "biaxial_strain_on_(0 0 1)_unless_another_is_named": {"strain_%": [-2.0, -1.0, 0.0, 1.0, 2.0], "stress_GPa": [-2.05, -0.99, 0.0, 0.94, 1.82], "volume_change_per_unit_strain": 0.93, "band_gap_eV": [1.398, 1.384, 1.364, 1.24, 1.119], "rise_of_the_valence_top_beyond_its_mean_slope_meV": [75, 36, 0, 66, 127], "what_spin–orbit_coupling_would_add_to_that_rise_meV": [-3, -2, 0, -21, -28], "charge_+3": {"change_in_formation_energy_meV": [417, 214, 0, 73, 115], "the_same_at_the_conduction_band_meV": [518, 273, 0, -300, -621], "mean_distance_from_an_empty_site_of_P_to_its_neighbours_Å": [3.107, 3.129, 3.153, 3.172, 3.193]}, "charge_+1": {"plane": ["(0 1 0)", "(0 1 0)", null, "(0 0 1)", "(0 0 1)"], "change_in_formation_energy_meV": [-87, -34, 0, 71, 120], "the_same_at_the_conduction_band_meV": [-53, -15, 0, -53, -125], "mean_distance_from_an_empty_site_of_P_to_its_neighbours_Å": [2.512, 2.518, 2.541, 2.577, 2.613]}, "charge_-1": {"plane": ["(0 1 0)", "(0 1 0)", null, "(0 0 1)", "(0 0 1)"], "change_in_formation_energy_meV": [-641, -306, 0, -50, -103], "mean_distance_from_an_empty_site_of_P_to_its_neighbours_Å": [2.198, 2.206, 2.215, 2.235, 2.255]}, "(+3/+1)_above_the_valence_band_eV": [0.009, 0.136, 0.261, 0.26, 0.263], "(+1/-1)_above_the_valence_band_eV": [0.784, 0.925, 1.061, 1.0, 0.949]}, "uniaxial_stress_along_[1 1 0]_unless_another_is_named": {"strain_%": [-1.0, 0.0, 1.0], "stress_GPa": [-0.97, 0.0, 0.94], "volume_change_per_unit_strain": 0.46, "band_gap_eV": [1.339, 1.364, 1.302], "rise_of_the_valence_top_beyond_its_mean_slope_meV": [51, 0, 32], "what_spin–orbit_coupling_would_add_to_that_rise_meV": [-18, 0, -8], "charge_+3": {"change_in_formation_energy_meV": [207, 0, 35], "the_same_at_the_conduction_band_meV": [131, 0, -152], "mean_distance_from_an_empty_site_of_P_to_its_neighbours_Å": [3.14, 3.153, 3.161]}, "charge_+1": {"direction": ["[1 0 1]", null, "[1 0 -1]"], "change_in_formation_energy_meV": [-22, 0, 19], "the_same_at_the_conduction_band_meV": [-47, 0, -43], "mean_distance_from_an_empty_site_of_P_to_its_neighbours_Å": [2.544, 2.541, 2.556]}, "charge_-1": {"direction": ["[1 0 -1]", null, "[1 1 0]"], "change_in_formation_energy_meV": [-184, 0, -27], "mean_distance_from_an_empty_site_of_P_to_its_neighbours_Å": [2.211, 2.215, 2.224]}, "(+3/+1)_above_the_valence_band_eV": [0.146, 0.261, 0.253], "(+1/-1)_above_the_valence_band_eV": [0.98, 1.061, 1.038]}}, "run_times": ["r²SCAN relaxation and search for lower states of the perfect supercell, in the DFT code (256 atoms): 167 s on 32 vCPUs (AMD EPYC).", "r²SCAN relaxation, in the DFT code, 6 runs (255 atoms): 97 to 334 s each on 16 vCPUs (AMD EPYC).", "HSE06 relaxation and search for lower states of the perfect supercell, in the DFT code (256 atoms): 72 s on one H200.", "HSE06 relaxation and search for lower states, in the DFT code, 3 runs (255 atoms): 67 to 69 s each on one H200.", "HSE06 relaxations and searches for lower states under strain of the perfect supercell, in the DFT code, 5 runs (256 atoms): 112 to 225 s each on one H200.", "HSE06 relaxations and searches for lower states under strain, in the DFT code (255 atoms): 493 s on one H100.", "HSE06 relaxations and searches for lower states under strain of the perfect supercell, in the DFT code (256 atoms): 220 s on one H100.", "HSE06 relaxations and searches for lower states under strain, in the DFT code, 2 runs (255 atoms): 473 to 491 s each on one H200.", "DD-r²SCAN relaxation and search for lower states of the perfect supercell, in the DFT code (256 atoms): 83 s on one H200.", "DD-r²SCAN relaxation and search for lower states, in the DFT code, 3 runs (255 atoms): 87 to 109 s each on one H200.", "r²SCAN relaxation and search for lower states, in the DFT code, 3 runs (255 atoms): 158 to 229 s each on 32 vCPUs (AMD EPYC)."]}